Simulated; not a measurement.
{"formula": "V14MoAl", "space_group": "Cmmm", "property": "orbital make-up of the electronic states", "method": {"name": "r²SCAN, with Löwdin's projections of the states", "program": "our DFT code", "known_error": "In our tests on 61 crystals, our DFT code and VASP agreed within 0.05 eV on a centre and 1 point on a share nine times in ten, but another choice of orbitals often changes a share by 10 to 60% of itself, and typically moves a centre by 0.1 eV, or by 0.3 for an early metal's d and 0.7 for a metal's p."}, "notes": ["Our DFT code projects the states on free atoms' orbitals, made orthogonal by Löwdin's method, and our own script averages over energy, so counts and shares are approximate.", "A shell's centre is the mean energy of the middle 80% of its filled states, over all its element's atoms, and its marks are the means around their 10% and 90% points. Its count includes its share of the bonds, so a formally empty shell has one too.", "Energies are from the Fermi level, and states are counted down to −17 eV. A shell may have gaps between its marks, so its centre is a mean and needn't be a level. Weight in a distant band can pull a mark far out, and the centre too.", "Densities of states are of both spins, and are converged to about 5%, except beside narrow peaks and in dips. Those at the Fermi level are averaged over about 0.1 eV, so beside a steep edge they take in its tail.", "The rest of the states lies in shells that aren't named, such as most elements' outer s, or in no orbital, as between the atoms. Most metals' empty p shells aren't projected on, so their neighbours' counts and shares take in part of that weight."], "caution": "The crystal's structure or ground state is in some doubt; see the notes after the results.", "values": {"filled_shells": {"V 3d": {"electrons_per_atom": 4.0, "centre_eV": -1.48, "lower_mark_eV": -3.1, "upper_mark_eV": -0.3}, "Mo 4d": {"electrons_per_atom": 5.5, "centre_eV": -2.27, "lower_mark_eV": -3.7, "upper_mark_eV": -0.9}, "Al 3p": {"electrons_per_atom": 2.7, "centre_eV": -2.79, "lower_mark_eV": -4.8, "upper_mark_eV": -0.7}}, "states_at_the_fermi_level_per_eV_per_atom": 1.01, "mean_states_per_eV_per_atom_in_ranges_from_the_fermi_level": {"−1.5 to 0 eV": 1.51, "−0.3 to 0 eV": 1.15, "0 to 0.3 eV": 1.04, "0 to 1.5 eV": 0.81}, "shares_at_the_fermi_level_percent": {"V 3d": 82, "Mo 4d": 2, "Al 3p": 2, "the rest": 14}, "states_at_the_fermi_level_per_eV_per_atom_of_its_element": {"V 3d": 0.95, "Mo 4d": 0.39, "Al 3p": 0.26}}, "structure": {"cell": {"a": 6.025, "b": 8.675, "c": 8.364}, "sites": [["V", "2a", 0, 0, 0], ["V", "2b", 0.5, 0, 0], ["V", "4e", 0.25, 0.25, 0], ["V", "4f", 0.25, 0.25, 0.5], ["V", "8n", 0, 0.2431, 0.2476], ["V", "8o", 0.2615, 0, 0.2429], ["Mo", "2c", 0.5, 0, 0.5], ["Al", "2d", 0, 0, 0.5]], "relaxed_in": "r²SCAN", "starting_structure": "a guess, made by putting other elements into another crystal's structure, and relaxing or resizing it with learned potentials"}, "ground_state": {"method": "r²SCAN", "program": "our DFT code", "energy_above_hull_meV_per_atom": 30, "magnetic_order": "antiferromagnetic"}, "notes_on_the_results": {"notes": ["Within 1.5 eV of the Fermi level the density of states, per eV and atom and averaged over about 0.1 eV, is highest (1.77) at the lower end of that range. Within 1.5 eV of the Fermi level it is lowest (0.64) at +1.10 eV.", "The remaining notes are on the crystal's structure and ground state.", "DFT often gives a metal weak moments that the real one lacks, so this one's may not be real.", "In its magnetic order, a distortion strains the crystal by up to 0.4% and shifts atoms by up to 0.03 Å, which is averaged out in the structure that is given."]}, "run_times": {"this_property": ["Our DFT code, r²SCAN single point with density of states (32 atoms, 140 k-points, 728-point k-mesh for the density of states, spin-polarised): 18 min on 16 vCPUs (AMD EPYC)."]}}